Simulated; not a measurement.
{"series": "The ideal strength of WC-type crystals in shear on (1 0 -1 1) along [-1 2 -1 0]", "what_changes": "the crystal", "about": "These values are gathered from the members' own records, and the series may have further members that aren't given here. A pair of members is compared in the methods that have both. The methods disagree on it if two put it in opposite orders, each by more than any stated margin, and it's otherwise too close to tell if one is within that margin. Signs are counted likewise. A percentage is null where the mean size is within the margin. Agreement between methods doesn't show that they're right.", "quantities": [{"quantity": "the peak stress, in GPa", "methods_and_checks": ["The ideal strength is the first peak of the true stress against the engineering strain, along a path that keeps the cell's periodicity and the symmetry that the load leaves. It is an upper bound for a crystal with no defects, and real ones usually fail far below it. Each functional followed its own path in VASP 6.6.1 (a patched build). On the cases calculated so far, the main method missed its check against published measurements, most of them taken from abstracts or at second hand: a crystal's lowest limit in shear differed from the stress at an indenter's first pop-in by 38% (1.9 GPa) at the median of 22 crystals, and was the higher in 12, and the order was right in 83% of the pairs whose measurements differ by over 30%."], "members": [{"member": "WC-type TaN", "r2SCAN": 31.6, "PBEsol": 31.3, "RPBE": 27.1}, {"member": "WC-type WC", "r2SCAN": 37.9, "PBEsol": 38.7, "RPBE": 34.5}], "agreement": {"margin": 0.2, "all methods": {"on_each_member's_sign": {"agree": 2, "disagree": 0}, "on_each_pair's_order": {"agree": 1, "disagree": 0}}, "PBEsol against r2SCAN": {"on_each_member's_sign": {"agree": 2, "disagree": 0}, "on_each_pair's_order": {"agree": 1, "disagree": 0}, "mean_difference": 0.25, "mean_absolute_difference_as_percent_of_the_mean_size": 1.6, "mean_absolute_difference_in_changes_between_members_as_percent_of_their_mean_size": 17.5}, "RPBE against r2SCAN": {"on_each_member's_sign": {"agree": 2, "disagree": 0}, "on_each_pair's_order": {"agree": 1, "disagree": 0}, "mean_difference": -3.95, "mean_absolute_difference_as_percent_of_the_mean_size": 11.4, "mean_absolute_difference_in_changes_between_members_as_percent_of_their_mean_size": 17.5}}}, {"quantity": "the strain at the peak, in per cent", "methods_and_checks": ["The ideal strength is the first peak of the true stress against the engineering strain, along a path that keeps the cell's periodicity and the symmetry that the load leaves. It is an upper bound for a crystal with no defects, and real ones usually fail far below it. Each functional followed its own path in VASP 6.6.1 (a patched build). On the cases calculated so far, the main method missed its check against published measurements, most of them taken from abstracts or at second hand: a crystal's lowest limit in shear differed from the stress at an indenter's first pop-in by 38% (1.9 GPa) at the median of 22 crystals, and was the higher in 12, and the order was right in 83% of the pairs whose measurements differ by over 30%."], "members": [{"member": "WC-type TaN", "r2SCAN": 17.5, "PBEsol": 17.5, "RPBE": 17.5}, {"member": "WC-type WC", "r2SCAN": 19.7, "PBEsol": 21.0, "RPBE": 19.5}], "agreement": {"margin": 2.0, "all methods": {"on_each_member's_sign": {"agree": 2, "disagree": 0}, "on_each_pair's_order": {"agree": 0, "disagree": 0, "too_close_to_tell": 1}}, "PBEsol against r2SCAN": {"on_each_member's_sign": {"agree": 2, "disagree": 0}, "on_each_pair's_order": {"agree": 1, "disagree": 0}, "mean_difference": 0.65, "mean_absolute_difference_as_percent_of_the_mean_size": 3.5, "mean_absolute_difference_in_changes_between_members_as_percent_of_their_mean_size": 59.1}, "RPBE against r2SCAN": {"on_each_member's_sign": {"agree": 2, "disagree": 0}, "on_each_pair's_order": {"agree": 0, "disagree": 0, "too_close_to_tell": 1}, "mean_difference": -0.1, "mean_absolute_difference_as_percent_of_the_mean_size": 0.5, "mean_absolute_difference_in_changes_between_members_as_percent_of_their_mean_size": 9.1}}}]}